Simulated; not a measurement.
{"series": "Local modes of C_O–Ta_Hf in polar orthorhombic HfO₂, by charge", "what_changes": "the charge", "about": "These values are gathered from the members' own records, and the series may have further members that aren't given here. A pair of members is compared in the methods that have both. The methods disagree on it if two put it in opposite orders, each by more than any stated margin, and it's otherwise too close to tell if one is within that margin. Signs are counted likewise. A percentage is null where the mean size is within the margin. Agreement between methods doesn't show that they're right.", "quantities": [{"quantity": "the harmonic wavenumber of the highest local vibrational mode of the defect's light atoms and their neighbours, in cm⁻¹", "methods_and_checks": ["Plane-wave PAW DFT in VASP, by finite displacements, in cells of 64 to 224 sites. Each method relaxes the defect itself, on one fixed lattice. A mode counts as local only outside the host's phonon bands, so a defect with none may still vibrate faster than one whose mode lies in a gap between them. Another method's value is for the mode that is highest in r²SCAN, though it may not be that method's own highest. It's r²SCAN's value times their ratio, which may be from a smaller cell or fewer k-points. A small v is a vacancy. For modes of heavier atoms, r²SCAN passed a check against 45 measured lines in semiconductors, with none in an oxide. It found no mode for one. Its harmonic values of the rest were 2.0% off on average and 9% at worst, and its changes between defects in one host were 8% off, with the right sign in 269 of the 270 that were over 3%. HSE06 was about 2% off, and PBEsol and RPBE 3 to 4% too low."], "members": [{"member": "-3", "note": "In r²SCAN it lies 10% above the host's phonon bands. The light atom with the largest share is C (85%), which is nearest to Ta at 1.97 Å and Hf at 2.15 Å.", "r²SCAN": 868.0, "HSE06": 877.0, "PBEsol": 848.0, "RPBE": 855.0}, {"member": "-1", "note": "In r²SCAN it lies 20% above the host's phonon bands. The light atom with the largest share is C (87%), which is nearest to Ta at 1.93 Å and Hf at 2.16 Å.", "r²SCAN": 945.0, "HSE06": 956.0, "PBEsol": 916.0, "RPBE": 934.0}, {"member": "+3", "note": "In r²SCAN it lies 22% above the host's phonon bands. The light atom with the largest share is C (82%), which is nearest to O at 1.49 Å and O at 1.51 Å.", "r²SCAN": 963.0, "HSE06": 1001.0, "PBEsol": 958.0, "RPBE": 950.0}], "agreement": {"margin": 10.0, "all methods": {"on_each_member's_sign": {"agree": 3, "disagree": 0}, "on_each_pair's_order": {"agree": 3, "disagree": 0}}, "HSE06 against r²SCAN": {"on_each_member's_sign": {"agree": 3, "disagree": 0}, "on_each_pair's_order": {"agree": 3, "disagree": 0}, "mean_difference": 19.3, "mean_absolute_difference_as_percent_of_the_mean_size": 2.1, "mean_absolute_difference_in_changes_between_members_as_percent_of_their_mean_size": 30.5}, "PBEsol against r²SCAN": {"on_each_member's_sign": {"agree": 3, "disagree": 0}, "on_each_pair's_order": {"agree": 3, "disagree": 0}, "mean_difference": -18.0, "mean_absolute_difference_as_percent_of_the_mean_size": 1.9, "mean_absolute_difference_in_changes_between_members_as_percent_of_their_mean_size": 25.3}, "RPBE against r²SCAN": {"on_each_member's_sign": {"agree": 3, "disagree": 0}, "on_each_pair's_order": {"agree": 3, "disagree": 0}, "mean_difference": -12.3, "mean_absolute_difference_as_percent_of_the_mean_size": 1.3, "mean_absolute_difference_in_changes_between_members_as_percent_of_their_mean_size": 2.1}}}]}